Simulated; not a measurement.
{"formula": "Sc4SiSe3", "space_group": "P2/c", "property": "plasma frequency and Fermi velocity", "method": {"name": "r²SCAN", "program": "The DFT code and BoltzTraP2 26.3.1", "known_error": "In our tests on 28 metals, its plasma frequencies missed the measured ones by 13% in the median and were mostly too high, most of all in the magnets Fe and FeSn, at 1.7 and 2.6 times the measured."}, "notes": ["BoltzTraP2 interpolated the bands from 10422 irreducible k-points. The sums over the Fermi surface are at 300 K, without spin–orbit coupling. The plasma frequency is Drude's, unscreened. All electrons are taken to have one mean free path λ, which isn't calculated. Correlations that make electrons heavier are left out."], "caution": "The crystal's structure or ground state is in some doubt; see the notes after the results.", "values": {"plasma_frequency_eV": 3.48, "rms_fermi_velocity_1e5_m_per_s": 4.81, "resistivity_times_mean_free_path_1e-16_ohm_m2": 20.7, "lowest_plasma_frequency_eV": 3.13, "highest_plasma_frequency_eV": 3.91, "resistivity_times_mean_free_path_along_best_axis_1e-16_ohm_m2": 16.9, "resistivity_times_mean_free_path_along_worst_axis_1e-16_ohm_m2": 25.0}, "structure": {"cell": {"a": 6.739, "b": 7.744, "c": 6.672, "beta": 109.33}, "sites": [["Sc", "4g", 0.2356, 0.1183, 0.0018], ["Sc", "4g", 0.239, 0.3598, 0.4861], ["Si", "2e", 0, 0.1218, 0.25], ["Se", "2e", 0, 0.6213, 0.25], ["Se", "2f", 0.5, 0.3799, 0.25], ["Se", "2f", 0.5, 0.8732, 0.25]], "relaxed_in": "r²SCAN", "starting_structure": "a guess, made by putting other elements into another crystal's structure, and relaxing or resizing it with learned potentials"}, "ground_state": {"method": "r²SCAN", "program": "dft", "energy_above_hull_meV_per_atom": 0, "magnetic_order": "none"}, "notes_on_the_results": {"notes": ["The plasma frequency is 3.91 eV at 6° from c, 3.35 at 6° from the normal to the bc plane and 3.13 along b, with a root mean square of 3.48. On their own k-mesh, these sums have 0.41 states per eV and atom at the Fermi level.", "The resistivity times λ is 16.9 × 10⁻¹⁶ Ω m² at 11° from c, 21.9 at 11° from the normal to the bc plane and 25.0 along b, with a harmonic mean of 20.7.", "The remaining notes are on the crystal's structure and ground state.", "Learned potentials relaxed some other structures of this formula and put them higher, and DFT didn't calculate them, so one may still be lower."]}, "run_times": {"this_property": ["r²SCAN single point with band energies, 19 runs (16 atoms, 144 k-points): from 17 s (bands at 72 k-points) to 2.1 min (bands at 1,489 k-points) on 16 vCPUs (AMD EPYC), summing to 22 min.", "BoltzTraP2, band interpolation and Boltzmann transport, 4 runs (16 atoms, 6 bands): from 3 s (200 irreducible k-points) to 11 s (1,335 irreducible k-points) on 4 vCPUs (AMD EPYC), summing to 22 s.", "BoltzTraP2, band interpolation and Boltzmann transport, 2 runs (16 atoms, 6 bands): 2.0 min (3,758 irreducible k-points) and 4.5 min (10,422 irreducible k-points) on 32 vCPUs (Intel Xeon).", "Together these used 9.3 vCPU-hours."]}}